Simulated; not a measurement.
{"formula": "Y3Mg2Au3Zn", "space_group": "Amm2", "property": "plasma frequency and Fermi velocity", "method": {"name": "r²SCAN", "program": "The DFT code and BoltzTraP2 26.3.1", "known_error": "In our tests on 28 metals, its plasma frequencies missed the measured ones by 13% in the median and were mostly too high, most of all in the magnets Fe and FeSn, at 1.7 and 2.6 times the measured."}, "notes": ["BoltzTraP2 interpolated the bands from 480 irreducible k-points. The sums over the Fermi surface are at 300 K, without spin–orbit coupling. The plasma frequency is Drude's, unscreened. All electrons are taken to have one mean free path λ, which isn't calculated. Correlations that make electrons heavier are left out."], "structure": {"cell": {"a": 4.029, "b": 13.064, "c": 7.49}, "sites": [["Y", "2a", 0, 0, 0], ["Y", "4d", 0, 0.1987, 0.3639], ["Mg", "4e", 0.5, 0.1211, 0.6969], ["Au", "2a", 0, 0, 0.5697], ["Au", "4e", 0.5, 0.1688, 0.0699], ["Zn", "2b", 0.5, 0, 0.3225]], "relaxed_in": "r²SCAN", "starting_structure": "a guess, made by putting other elements into another crystal's structure, and relaxing or resizing it with learned potentials"}, "values": {"plasma_frequency_eV": 3.88, "rms_fermi_velocity_1e5_m_per_s": 4.34, "resistivity_times_mean_free_path_1e-16_ohm_m2": 15.9, "lowest_plasma_frequency_eV": 3.14, "highest_plasma_frequency_eV": 4.87, "resistivity_times_mean_free_path_along_best_axis_1e-16_ohm_m2": 9.25, "resistivity_times_mean_free_path_along_worst_axis_1e-16_ohm_m2": 27.5}, "ground_state": {"method": "r²SCAN", "program": "dft", "energy_above_hull_meV_per_atom": 0, "magnetic_order": "none"}, "notes_on_the_results": {"notes": ["The plasma frequency is 4.87 eV along a, 3.42 along b and 3.14 along c, with a root mean square of 3.88. On their own k-mesh, these sums have 0.67 states per eV and atom at the Fermi level.", "The resistivity times λ is 9.25 × 10⁻¹⁶ Ω m² along a, 22.3 along b and 27.5 along c, with a harmonic mean of 15.9."]}, "run_times": {"this_property": ["r²SCAN single point with band energies (9 atoms, 224 k-points, bands at 79 k-points): 56 s on 4 vCPUs (AMD EPYC).", "r²SCAN single point with band energies, 4 runs (9 atoms, 224 k-points): from 16 s (bands at 320 k-points) to 36 s (bands at 480 k-points) on 16 vCPUs (AMD EPYC), summing to 93 s.", "BoltzTraP2, band interpolation and Boltzmann transport, 3 runs (9 atoms, 6 bands): from 6 s (79 irreducible k-points) to 7 s (480 irreducible k-points) on 4 vCPUs (AMD EPYC), summing to 20 s.", "Together these used 30 vCPU-minutes."]}}